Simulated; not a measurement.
{"formula": "Sr6TiRu2O12", "space_group": "C2/m", "property": "a calculation that gave no result", "of": {"calculation": "the electrons' response", "settings": {"functional": "hse06"}}, "method": {"name": "the electrons' response in HSE06, for the crystal as relaxed in r²SCAN", "program": "dft"}, "notes": ["The remaining notes are on the crystal's structure and ground state.", "r²SCAN can choose the wrong magnetic order, or give one to a crystal that really has none."], "caution": "The crystal's structure or ground state is in some doubt; see the notes after the results.", "structure": {"cell": {"a": 16.484, "b": 5.491, "c": 6.904, "beta": 113.44}, "sites": [["Sr", "4i", 0.1177, 0, 0.707], ["Sr", "4i", 0.2154, 0, 0.2919], ["Sr", "4i", 0.4517, 0, 0.7088], ["Ti", "2a", 0, 0, 0], ["Ru", "4i", 0.333, 0, 0.9999], ["O", "4e", 0.25, 0.25, 0], ["O", "4i", 0.0525, 0, 0.3161], ["O", "4i", 0.2804, 0, 0.676], ["O", "4i", 0.3885, 0, 0.3234], ["O", "8j", 0.0829, 0.2486, 0.0002]], "relaxed_in": "r²SCAN", "starting_structure": "a guess, made by putting other elements into another crystal's structure, and relaxing or resizing it with learned potentials"}, "ground_state": {"method": "r²SCAN", "program": "dft", "energy_above_hull_meV_per_atom": 0, "magnetic_order": "antiferromagnetic"}, "notes_on_the_results": {"notes": ["The electrons, or their response, did not reach self-consistency.", "The remaining notes are on the crystal's structure and ground state.", "In its magnetic order, a distortion strains the crystal by up to 0.2% and shifts atoms by up to 0.04 Å, which is averaged out in the structure that is given.", "Without a U, the gap in r²SCAN of a compound with moments on an open d shell can be several times too narrow.", "The ground state leaves out spin–orbit coupling, which is strong on Ru, and can change or remove the moments, and with them the order and any gap."]}, "run_times": {"this_calculation": ["HSE06 single point (84 atoms, 12 k-points, spin-polarised): 11 min on 16 vCPUs (AMD EPYC).", "HSE06 DFPT permittivity and Born charges with their ground state, stopped by an error, 2 runs (84 atoms, 12 k-points, spin-polarised): 1.7 to 4.2 h each on 32 vCPUs.", "Together these used 191 vCPU-hours."]}}